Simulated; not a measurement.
{"formula": "Cu3SnO4", "space_group": "I-42m", "property": "Bader charges", "method": {"name": "r²SCAN+U (U = 3 eV on Cu), with Bader's analysis of the density", "program": "our DFT code", "known_error": "In our tests on over 100 crystals, our DFT code's and VASP's mean charges of an element differed by 0.01 e in the median, and by about 0.3 e at most, in perchlorates, where our DFT code's match a calculation with all the electrons."}, "notes": ["Sites are numbered by element in the order of the structure's list, and are given only where an element's atoms differ by 0.05 e or more.", "A Bader charge is not an oxidation state: in a salt it's usually smaller, and in an alloy it also counts how the atoms share the space.", "Our own script averages the atoms' charges, and gives any maximum of the density on a bond between two like atoms of a non-metal or metalloid to those atoms.", "Electrons between the atoms, as in an electride, count as an atom's unless the density has a maximum there.", "The values leave out spin–orbit coupling.", "The remaining notes are on the crystal's structure and ground state.", "r²SCAN+U can choose the wrong magnetic order, or give one to a crystal that really has none."], "caution": "The crystal's structure or ground state is in some doubt; see the notes after the results.", "values": {"mean_charges_e": {"Cu": 0.84, "Sn": 2.33, "O": -1.21}, "charges_of_unlike_sites_e": {"Cu1": 1.04, "Cu2": 0.74}, "mean_basin_volumes_Å3": {"Cu": 12.5, "Sn": 12.9, "O": 13.0}}, "structure": {"cell": {"a": 4.77, "c": 8.992}, "sites": [["Cu", "2a", 0, 0, 0], ["Cu", "4d", 0, 0.5, 0.25], ["Sn", "2b", 0, 0, 0.5], ["O", "8i", 0.2522, 0.2522, 0.1164]], "relaxed_in": "r²SCAN+U (U = 3 eV on Cu)", "starting_structure": "a guess, made by putting other elements into a known structure and scaling its cell"}, "ground_state": {"method": "r²SCAN+U", "program": "our DFT code", "energy_above_hull_meV_per_atom": 272, "magnetic_order": "ferromagnetic", "kind_of_order_is_decided_in_this_method": false}, "notes_on_the_results": {"notes": ["The remaining notes are on the crystal's structure and ground state.", "The magnetic order is undecided, since the lowest states are too close to rank with confidence.", "The crystal comes out as a metal with its U, which suits insulators: a U favours moments, and an order of charges or orbitals that would open a gap can be missed."]}, "run_times": {"this_property": ["Our DFT code, r²SCAN+U single point with Bader charges (8 atoms, 1,024 k-points, spin-polarised): 2.0 min on 4 vCPUs (AMD EPYC)."]}}